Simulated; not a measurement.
{"material": "amorphous Al₅₂Si₄₈ oxynitride with 13% N", "family": "silicate, aluminate and oxynitride glasses", "design": {"Al": 52, "Mg": 0, "Sr": 0, "La": 0, "Y": 0, "Sc": 0, "Ta": 0, "Ti": 0, "nitrogen": 13}, "nominal_atomic_percent": {"Al": 19.74, "Si": 18.23, "O": 53.97, "N": 8.06}, "method": "One small cell of this glass, which a learned potential quenched from the melt. r²SCAN in the DFT code relaxed the atoms without spin, in a cell whose volume the potential had set, and HSE06 was run on the result. A gap lies between a cell's highest filled and lowest empty levels at Γ, so tail and defect states count. The formation energy is from the elements' crystals and O₂ and N₂ molecules, with no correction. The quench is many orders of magnitude faster than any real melt's, and the glass has no hydrogen or pores, so a deposited film may be denser or lighter. This composition may crystallise, unmix or lose nitrogen when it is really melted.", "check_against_measurements": "None of these values has been checked against measurements.", "atoms_in_the_cell": {"Al": 15, "N": 7, "O": 42, "Si": 15}, "shows_crystalline_order": false, "formation_energy_ev_per_atom": -2.683, "r2scan_gap_ev": 2.821, "hse06_gap_ev": 3.739, "relaxation": {"converged": true, "steps": 5, "energy_change_ev": -0.149, "largest_force_left_ev_per_angstrom": 0.058}, "structure_from_the_learned_potential": {"cubic_cell_side_angstrom": 10.011, "positions_angstrom": {"Al": [[3.33, 3.33, 9.132], [2.61, 0.753, 4.036], [0.294, 2.536, 3.404], [8.779, 7.243, 4.625], [6.283, 6.345, 9.293], [1.896, 7.702, 4.945], [2.447, 1.029, 0.625], [8.376, 4.283, 5.319], [3.624, 5.637, 7.429], [6.223, 6.5, 6.123], [4.279, 0.16, 8.762], [7.272, 9.061, 2.596], [9.997, 0.211, 8.381], [2.87, 3.531, 5.624], [7.447, 2.032, 3.424]], "N": [[6.053, 2.622, 4.562], [8.111, 0.306, 3.8], [6.07, 0.614, 8.968], [8.454, 9.096, 8.345], [8.048, 9.714, 0.957], [5.967, 8.109, 9.811], [5.048, 3.137, 9.87]], "O": [[4.172, 4.617, 5.136], [0.106, 7.028, 7.495], [2.15, 7.658, 9.172], [3.732, 9.619, 0.394], [0.492, 4.218, 2.409], [6.96, 2.787, 1.894], [5.303, 2.344, 7.2], [6.73, 5.121, 5.023], [0.737, 0.322, 0.077], [5.057, 7.57, 5.458], [0.814, 1.011, 4.37], [8.942, 4.124, 6.919], [5.146, 4.383, 2.669], [1.187, 9.365, 7.417], [1.43, 3.736, 4.567], [3.476, 1.882, 5.231], [6.401, 5.241, 0.588], [5.396, 0.187, 5.432], [0.27, 9.347, 2.457], [8.774, 3.035, 4.168], [3.964, 9.193, 7.346], [7.478, 3.016, 8.717], [1.818, 6.362, 3.854], [3.364, 5.403, 9.198], [7.869, 7.58, 3.269], [9.73, 1.816, 1.912], [7.869, 7.279, 6.178], [2.052, 3.205, 0.427], [9.731, 4.047, 9.6], [0.166, 8.413, 4.823], [9.756, 1.869, 8.018], [5.518, 8.972, 2.349], [7.828, 6.407, 8.55], [2.909, 3.969, 7.33], [1.41, 5.782, 0.809], [3.744, 7.185, 1.193], [3.006, 9.126, 4.809], [9.469, 5.568, 4.55], [2.463, 6.979, 6.608], [3.107, 1.504, 8.984], [5.371, 5.99, 7.611], [2.596, 1.19, 2.38]], "Si": [[5.163, 1.765, 5.678], [8.58, 7.529, 7.73], [0.863, 5.101, 3.793], [5.902, 3.85, 1.23], [1.493, 7.836, 7.732], [4.787, 8.471, 1.01], [4.415, 8.975, 5.831], [7.156, 9.408, 9.513], [9.712, 9.811, 3.929], [9.023, 3.263, 8.294], [0.848, 4.253, 0.73], [5.484, 4.191, 4.242], [2.691, 6.516, 0.179], [6.048, 2.283, 8.758], [9.592, 0.31, 1.302]]}}, "structure_relaxed_by_dft": {"cubic_cell_side_angstrom": 10.011, "positions_angstrom": {"Al": [[3.332, 3.293, 9.154], [2.603, 0.756, 4.027], [0.271, 2.529, 3.378], [8.763, 7.246, 4.615], [6.293, 6.351, 9.32], [1.896, 7.703, 4.95], [2.452, 0.957, 0.626], [8.373, 4.28, 5.315], [3.635, 5.635, 7.45], [6.223, 6.493, 6.108], [4.317, 0.133, 8.784], [7.28, 9.054, 2.584], [9.98, 0.217, 8.378], [2.865, 3.52, 5.644], [7.431, 2.025, 3.394]], "N": [[6.039, 2.618, 4.533], [8.114, 0.312, 3.769], [6.082, 0.631, 8.993], [8.459, 9.083, 8.357], [8.044, 9.725, 0.963], [5.959, 8.113, 9.806], [5.043, 3.162, 9.867]], "O": [[4.164, 4.598, 5.135], [0.102, 7.018, 7.515], [2.133, 7.675, 9.187], [3.736, 9.602, 0.405], [0.503, 4.219, 2.413], [6.956, 2.794, 1.875], [5.306, 2.344, 7.191], [6.72, 5.116, 5.002], [0.735, 0.293, 0.075], [5.068, 7.578, 5.426], [0.807, 1.012, 4.362], [8.939, 4.122, 6.914], [5.119, 4.39, 2.651], [1.181, 9.373, 7.413], [1.428, 3.742, 4.577], [3.467, 1.882, 5.236], [6.42, 5.267, 0.627], [5.392, 0.19, 5.427], [0.283, 9.332, 2.456], [8.759, 3.036, 4.155], [4.0, 9.171, 7.359], [7.471, 3.028, 8.726], [1.838, 6.358, 3.856], [3.385, 5.44, 9.21], [7.871, 7.568, 3.252], [9.748, 1.807, 1.89], [7.872, 7.267, 6.176], [2.045, 3.228, 0.419], [9.715, 4.093, 9.599], [0.169, 8.409, 4.816], [9.755, 1.891, 8.05], [5.518, 8.98, 2.355], [7.82, 6.38, 8.54], [2.915, 3.972, 7.342], [1.404, 5.8, 0.811], [3.748, 7.177, 1.215], [3.006, 9.124, 4.809], [9.485, 5.577, 4.554], [2.445, 6.999, 6.614], [3.111, 1.476, 8.998], [5.368, 5.998, 7.589], [2.622, 1.19, 2.377]], "Si": [[5.177, 1.769, 5.677], [8.576, 7.513, 7.751], [0.874, 5.103, 3.794], [5.911, 3.864, 1.221], [1.474, 7.845, 7.744], [4.798, 8.46, 1.02], [4.426, 8.974, 5.837], [7.157, 9.412, 9.523], [9.704, 9.815, 3.909], [9.006, 3.288, 8.311], [0.847, 4.269, 0.712], [5.462, 4.187, 4.212], [2.692, 6.535, 0.183], [6.044, 2.292, 8.769], [9.595, 0.29, 1.296]]}}, "run_times": ["a learned potential's quench at 7 K/ps in LAMMPS, 4 melts to a run, 4 runs (398 to 400 atoms): 4,505 to 5,239 s each on 4 vCPUs (AMD EPYC).", "a learned potential's quench of 6 small cells in LAMMPS (79 atoms): 320 s on 4 vCPUs (AMD EPYC).", "r²SCAN relaxation, 6 runs (79 atoms): 16 to 63 s each on 16 vCPUs (AMD EPYC, Intel Xeon).", "r²SCAN single point, 6 runs (79 atoms): 7 to 12 s each on 16 vCPUs (AMD EPYC).", "HSE06 single point, 6 runs (79 atoms): 12 to 28 s each on 16 vCPUs (AMD EPYC, Intel Xeon)."]}